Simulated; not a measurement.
{"reaction": "AlCl3 + AlH(CH3)2 → AlHCl2 + Al(CH3)2Cl", "what": "Exchange of ligands in the gas: Cl on Al changes places with H on the Al of AlH(CH3)2.", "about": "One reaction of two uncharged molecules in the gas. The first is a precursor for atomic layer or chemical vapour deposition, a fragment of one or the product of its earlier exchanges, and the other a co-reactant, etchant, by-product or radical that it may meet. Such reactions run where doses overlap, and are only analogues of those on a surface. The reaction was listed by rule, so the same pair may react faster in another way, and its molecules may never have been made. Each is taken as a monomer, though some, such as BH3 and many of Al's, dimerise. Formulas show which atoms are joined, and no multiple bonds.", "method": {"program": "PySCF 2.15.1, in Gaussian basis sets with density fitting. Elements beyond Kr have scalar-relativistic core potentials, and lighter ones no relativity.", "search": "The learned potential OrbMol-v2 searched each molecule's shapes, conformers and spins. It sought the path from random guesses with the bonds half made, and by drawing the free molecules together, and followed each saddle down on both sides. Isomers of one complex are taken to interconvert freely.", "structures": "The lowest few forms of each molecule and the lowest path's saddles were relaxed in ωB97X-D3(BJ), in def2-TZVP with def2-SVP on C and H. So were that path's intermediates, and the reactants' complex and the deepest one where the potential binds them by over 34 kJ/mol, in one whole spin. That functional also gave the harmonic vibrations (by finite differences), the dipoles, the Mayer bond orders and the Hirshfeld charges, whose free atoms are spherical, spin-restricted Hartree–Fock ones.", "energies": "Single points on those structures in def2-TZVPD, with no counterpoise correction. ωB97M-V is the main method, and each molecule has the spin that is lowest in it. Open shells are unrestricted, and so is a singlet saddle, pair's complex or molecule with a partly filled d shell, where ωB97X-D3(BJ) finds that lower. Those states were tested for stability only in that functional, from which the others start. The d⁰ molecules of Cr, Ru and Os were tested too, unless a doubt says otherwise, but are taken as open shells only where all four functionals prefer that by 8 kJ/mol or more, since exact exchange favours it. Other singlet molecules are restricted and untested. r²SCAN has no exact exchange, and usually puts barriers too low. Spin–orbit coupling is left out, but for the levels of free O, OH and halogen atoms, which are from separate first-order PBE0 runs in our DFT code.", "CCSD(T)": "On restricted Hartree–Fock orbitals with a frozen core, in def2-TZVPP, plus MP2's change on going to def2-QZVPP. It isn't extrapolated to a complete basis. Transition metals' outer s and p shells, and the d shells of Ga to Br and In to I, are correlated in these valence bases with no counterpoise correction, which overbinds their saddles and complexes (by up to 26 kJ/mol, or 39%, in a few tests in MP2).", "thermal_terms": "Ideal gases at 1 bar, of rigid rotors with unscaled harmonic vibrations, each in one conformer. The entropy of modes under about 100 cm⁻¹ is damped by Grimme's formula. All the methods share these terms.", "rates": "Transition-state theory from the free reactants over each saddle, with Eckart's tunnelling. That is in series with their meeting, as hard spheres 5 Å across, and with the products' parting, by detailed balance with such a meeting (or for a single product, with its falling apart at kT/h). They're forward rates, in the limit of high pressure, with any complex in a steady state. An error of 10 kJ/mol changes one eightfold at 300 °C. The shared entropies' error can be tenfold too, and isn't in the spread."}, "known_errors": ["Against measurements on small molecules, ωB97M-V missed three of our five marks. Its reaction enthalpies are off by 7 kJ/mol on average (8%) in 27 cases with no transition metal, which passed, and by 20 (24%) in 14 with one, which missed. Its 16 rates of abstraction are off threefold on average, which passed. Its 12 other rates are off twentyfold, and their changes between like cases by 106%, which missed. The worst are its only two of transition metals: Ti(NMe2)4 with NH3 is ten million times too slow, for no known reason, and Fe(CO)4 with H2, which changes spin, 20,000 times too fast. Its 20 activation energies are off by 7 kJ/mol (42%), which missed. In that order CCSD(T), which lacks that Ti case, is off by 6%, 16%, elevenfold, eightfold and 21%. Four more cases have no calculated rate. Nearly all the rates are of silanes and germanes, and none is of Mo, W, Ru, Rh or Ir, nor of an exchange between centres, a silylation, an addition to an oxo or a transfer of O.", "In 47 random cases with a rate, most of them small, a separate search from other random starts gave one over ten times higher in 1 (2%), by 300,000 times, and over ten times lower in 2.", "DFT refines only the potential's lowest saddle for a stage, unless that fails. "], "molecules": {"AlCl3": {"spin": "singlet", "reacting_bonds": ["Al–Cl 2.07 Å, order 1.27"], "charges_e": ["Al +0.54"], "dipole_D": 0.0, "symmetry_number": 6}, "AlH(CH3)2": {"spin": "singlet", "reacting_bonds": ["Al–H 1.59 Å, order 0.94"], "charges_e": ["Al +0.55"], "dipole_D": 0.75, "symmetry_number": 2}, "AlHCl2": {"spin": "singlet", "reacting_bonds": ["Al–H 1.56 Å, order 0.96"], "charges_e": ["Al +0.54"], "dipole_D": 1.08, "symmetry_number": 2}, "Al(CH3)2Cl": {"spin": "singlet", "reacting_bonds": ["Al–Cl 2.11 Å, order 1.14"], "charges_e": ["Al +0.58"], "dipole_D": 2.18, "symmetry_number": 2}}, "reaction_enthalpy_at_298_K_kJ_mol": {"ωB97M-V": -28.1, "PW6B95-D3(BJ)": -27.9, "PBE0-D3(BJ)": -27.9, "r²SCAN-D4": -26.9, "CCSD(T)": -26.3, "range": "1.8 kJ/mol, 7% of their mean size", "signs": "agree"}, "of_which_zero_point_kJ_mol": 1.6, "reaction_entropy_at_298_K_J_mol_K": 7.4, "ωB97M-V_reaction_free_energy_at_1_bar_kJ_mol": {"100 °C": -30.9, "200 °C": -31.7, "300 °C": -32.4, "400 °C": -33.2}, "paths": [{"whole_spin": "singlet", "tries": 64, "path": "The lowest found. A lower one may exist.", "stages": [{"no_barrier": "On the potential the free reactants can fall together into an intermediate with both the old and the new bonds with no barrier. ωB97X-D3(BJ) single points at 23 places on that approach, from +1 to -180 kJ/mol over those molecules in their lowest spins, show none over 4 kJ/mol, though one between two of them wouldn't show, and that functional and basis tend to bind more than ωB97M-V does."}, {"no_barrier": "On the potential the free products can fall together into an intermediate with both the old and the new bonds with no barrier. ωB97X-D3(BJ) single points at 15 places on that approach, from +1 to -153 kJ/mol over those molecules in their lowest spins, show none over 4 kJ/mol, though one between two of them wouldn't show, and that functional and basis tend to bind more than ωB97M-V does."}], "lowest_complexes_found": [{"what": "the products' complex", "enthalpy_over_the_free_reactants_at_298_K_kJ_mol": {"ωB97M-V": -157.5, "PW6B95-D3(BJ)": -161.5, "PBE0-D3(BJ)": -162.3, "r²SCAN-D4": -158.6, "range": "4.8 kJ/mol, 3% of their mean size", "signs": "agree"}, "entropy_at_298_K_J_mol_K": -172.7, "parting": ["Al–Cl 2.25 Å, order 0.72", "Al–H 4.37 Å, order 0.00"], "forming": ["Al–H 1.56 Å, order 0.96", "Al–Cl 2.32 Å, order 0.57"], "other_bonds_between_the_two": ["Cl–Al 2.32 Å, order 0.57"], "charge_on_the_first_reactants_atoms_e": 0.04}, {"what": "an intermediate with both the old and the new bonds", "enthalpy_over_the_free_reactants_at_298_K_kJ_mol": {"ωB97M-V": -144.9, "PW6B95-D3(BJ)": -152.8, "PBE0-D3(BJ)": -155.1, "r²SCAN-D4": -153.3, "range": "10.2 kJ/mol, 7% of their mean size", "signs": "agree"}, "entropy_at_298_K_J_mol_K": -167.2, "parting": ["Al–Cl 2.23 Å, order 0.74", "Al–H 1.76 Å, order 0.41"], "forming": ["Al–H 1.67 Å, order 0.53", "Al–Cl 2.33 Å, order 0.56"], "other_bonds_between_the_two": ["Al–Al 2.78 Å, order 0.20"], "charge_on_the_first_reactants_atoms_e": -0.06}, {"what": "the reactants' complex", "enthalpy_over_the_free_reactants_at_298_K_kJ_mol": {"ωB97M-V": -118.5, "PW6B95-D3(BJ)": -124.2, "PBE0-D3(BJ)": -127.1, "r²SCAN-D4": -124.9, "range": "8.6 kJ/mol, 7% of their mean size", "signs": "agree"}, "entropy_at_298_K_J_mol_K": -178.5, "parting": ["Al–Cl 2.24 Å, order 0.73", "Al–H 1.57 Å, order 0.96"], "forming": ["Al–H 3.87 Å, order 0.00", "Al–Cl 2.31 Å, order 0.60"], "other_bonds_between_the_two": ["Al–Al 2.76 Å, order 0.15", "Al–C 2.05 Å, order 0.72"], "charge_on_the_first_reactants_atoms_e": -0.09}]}], "rates": {"no_saddle": "The methods enter only by the reaction's free energy, so their agreement says nothing of the rate's error.", "°C": [100, 200, 300, 400], "log10_rate_constant_cm3_per_molecule_and_s": {"hard spheres": [-9.5, -9.4, -9.4, -9.3]}, "ωB97M-V_log10_chance_per_collision": [0.0, 0.0, 0.0, 0.0], "ωB97M-V_limited_at_300_°C_by": "the reactants' meeting, so this is only a ceiling, and the need to line up can make the real rate far lower"}, "doubts": ["Some of these results are doubtful; see the notes after them."], "notes_on_the_results": {"doubts": ["At 100 °C and 1 bar a complex's free energy in ωB97M-V is 62 kJ/mol under both the free reactants' and the products'. So once collisions have cooled it the pair can be held there, and the products may come far more slowly than this rate, which counts only free reactants."]}, "run_times": ["search over shapes, conformers and spins, with the learned potential OrbMol-v2, 4 runs (4 to 10 atoms): 13 to 28 s each on 4 vCPUs (AMD EPYC).", "ωB97X-D3(BJ) relaxations and vibrations, and single points in four functionals, in PySCF, 4 runs (4 to 10 atoms): 53 to 141 s each on 4 vCPUs (AMD EPYC).", "search for a reaction's path, with the learned potential OrbMol-v2 (14 atoms): 312 s on 16 vCPUs (AMD EPYC).", "ωB97X-D3(BJ) single points along a path, in PySCF, 2 runs (14 atoms): 190 to 213 s each on 8 vCPUs (AMD EPYC).", "ωB97X-D3(BJ) relaxation of a complex, its vibrations, and single points in four functionals, in PySCF, 3 runs (14 atoms): 707 to 967 s each on 8 vCPUs (AMD EPYC).", "CCSD(T) in a triple-zeta basis, and MP2 in that and a quadruple-zeta one, in PySCF, 3 runs (4 to 10 atoms): 31 to 158 s each on 4 vCPUs (AMD EPYC).", "CCSD(T) in a triple-zeta basis, and MP2 in that and a quadruple-zeta one, in PySCF (10 atoms): 167 s on 8 vCPUs (AMD EPYC)."]}